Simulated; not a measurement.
{"material": "Im-3m W(110) on P-4m2 InGaSb₂(100) [zincblende (110)]", "family": "metals on semiconductors and insulators", "design": {"substrate": "InGaSb2", "film": "W", "fit": 1}, "method": "One abrupt interface between two stoichiometric slabs in vacuum, at 0 K, with the film strained to the substrate. Indices are on the axes of each space group's standard setting. Each crystal was relaxed beforehand in r²SCAN+rVV10 in VASP. The learned potential PET-MAD ranked its faces and endings, and with D3 chose the arrangement, and but for magnetic metals and some other magnets set the film's thinning and inner displacements and each slab's far face, which DFT holds as they are. r²SCAN+rVV10 in our DFT code (PAW, 480 eV, dipole correction) relaxed up to 6 Å on each side of the interface, and the same atoms of each slab alone, for up to three pairs of endings. The values are those of the pair with the highest work of separation less the cost of its two cuts, which is the potential's less what the bare slabs gain in DFT. Band edges are those of the unstrained bulk crystals in HSE06, plus any spin–orbit shift from r²SCAN in VASP, lined up by the atoms' potentials in each slab's middle, and followed to the interface along any field there.", "check_against_measurements": {"summary": "The barriers were compared with published measurements on 249 pairs, whatever face was measured and with a pair's two barriers related by its measured gap, and were 0.45 eV off for electrons and 0.53 for holes (root mean square), with the largest misses on wide gaps. Their differences between two substrates under one metal beat predicting none, though for electrons only narrowly without the gaps of over 5 eV, but those between two metals on one substrate didn't: they were 0.44 eV off against 0.38, though 70% of those measured at 0.2 eV or more had the right sign. The works were compared with those of 62 pairs, mostly from liquid drops on ceramics or glass and then raised by 28% (the median by which the solid metals' calculated surface energies exceed their liquids' measured surface tensions), and were 0.76 J/m² too high on average, most of all on nitrides, SiC and diamond, and their differences were worse than predicting none (1.04 against 0.54 J/m²). The dipole is unchecked. Where two metals' barriers were calculated to differ by 0.65 eV or more, the measured difference was typically a third of that, so a ranking of metals is the calculation's, and may not hold in real contacts. The 25 electron barriers that were calculated at 0.6 eV or less, with 1.5 eV or more for holes, were 0.5 eV too low on average. About a fifth of the library was added after this comparison: most of its magnets, ordered alloys and semimetals, every crystal of over 24 atoms, and those with Pr, Nd or a noble gas. Eleven electron barriers with those metals, seven of them Cr's, were then 0.77 eV off, or 0.43 without Cr on BN, which was 2.2 eV too low. Three more were stopped unfinished.", "properties": {"electron barrier": {"bar": "missed, with an error in a change of substrate of 0.63 eV, against a bar of 0.40 and 1.31 for predicting no change", "least_change_taken_as_resolved": "0.65 eV"}, "hole barrier": {"bar": "missed, with an error in a change of substrate of 0.80 eV, against a bar of 0.40 and 1.71 for predicting no change", "least_change_taken_as_resolved": "0.8 eV"}}, "failed": {"a barrier's change between two metals on one substrate": "an error of 0.44 eV, against a bar of 0.40 and 0.38 for predicting no change", "work of separation": "an error in a change of 1.04 J/m², against a bar of 0.45 and 0.54 for predicting no change"}}, "warnings": ["Under this face, InGaSb₂'s ordered cell has planes with unlike shares of In and Ga, where a random alloy's are alike. So its bare levels and the values belong to this ordering and ending, and needn't be the alloy's.", "InGaSb₂ is a small ordered cell, which stands for a crystal whose mixed atoms are usually disordered. Its gap and band edges may differ from a random one's by a few tenths of an eV.", "Nothing tests how far the two crystals would react in time, or whether this interface could be grown. Other faces, endings or oxygen contents can give very different values."], "caution": "Some of these results are doubtful; see the notes after them.", "substrate": {"formula": "InGaSb2", "space_group": "P-4m2", "lattice_lengths_A": [4.445, 4.445, 6.388], "face": "(100)", "cells_in_the_ending": 1, "outer_planes_before_relaxing": "GaSb, InSb at 2.2 Å", "on_the_relaxed_bare_face": "each element's outermost atom lies at a depth of 0.0 Å for Sb, 0.9 Å for Ga and 2.4 Å for In", "hse06_gap_eV": 0.11, "r2scan_rvv10_gap_without_spin_orbit_coupling_eV": 0.06, "spin_orbit_coupling_included": true, "bare_ionisation_energy_eV": 4.59, "bare_electron_affinity_eV": 4.47}, "film": {"formula": "W", "space_group": "Im-3m", "lattice_lengths_A": [3.159, 3.159, 3.159], "face": "(110)", "cells_in_the_ending": 1, "outer_planes_before_relaxing": "W, W at 2.2 Å", "note": "The lattice lengths are the unstrained crystal's, and the bare levels the strained film's.", "bare_work_function_eV": 4.98}, "fit": "4 cells of W(110) on 1 of InGaSb₂(100), with [1-10] along [010], in 28.4 Å² and 44 atoms; the film is strained by +1.1% and −0.5% in the plane and −0.1% along its normal", "values": {"electron_barrier_eV": -0.27, "hole_barrier_eV": 0.39, "work_of_separation_J_per_m2": 2.46, "shortest_distance_across_A": 2.53, "interface_dipole_eV": 0.78}, "standard_errors": {"electron_barrier_eV": 0.27, "hole_barrier_eV": 0.27, "interface_dipole_eV": 0.27}, "definitions": {"electron_barrier_eV": "The substrate's conduction edge less the Fermi level.", "hole_barrier_eV": "The Fermi level less the substrate's valence edge.", "work_of_separation_J_per_m2": "The energy to part the interface into two relaxed slabs, with the film still strained.", "shortest_distance_across_A": "The shortest distance between an atom of the substrate and one of the film.", "interface_dipole_eV": "How far joining raises the film's levels against the substrate's, from where a common vacuum level puts them.", "standard_errors": "Rough allowances for tied endings, a field in a slab, charge in r²SCAN's bands or a semimetal's gap on the k-mesh. They aren't statistical, and leave out the method's own error."}, "search": ["the learned potential PET-MAD, with D3's dispersion, relaxed 32 placings of 2 pairs of endings, and has a work of separation of 2.51 J/m² for this one", "InGaSb₂ ends, before relaxing and in one cell of its face, in GaSb, InSb at 2.2 Å", "InGaSb₂'s indices are on its ordered cell's axes, and its (100) is the (110) face of its parent zincblende"], "other_endings": ["in the same DFT with InGaSb₂ ending in InSb, GaSb at 2.2 Å, which ranks 0.13 J/m² behind: electron barrier −0.30 eV, hole barrier 0.41 eV, dipole +0.96 eV and work of separation 2.33 J/m², with a bare ionisation energy of 4.44 eV for InGaSb₂ and W–Sb nearest across (its joined cell's furthest atom, of In, moved 0.25 Å; less sure, for charge in r²SCAN's own bands and a negative barrier)"], "bonding": "shortest distance across 2.53 Å (W–Ga, the film's atom first); contacts within 1.17 times their covalent radii and 0.7 Å of both atoms' shortest: W–Ga 14.1 per nm² at 2.53–3.00 Å, W–Sb 14.1 per nm² at 2.72–3.11 Å", "structure": {"cell_A": [[4.445, 0.0, 0.0], [0.0, 6.388, 0.0], [0.0, 0.0, 48.0]], "symbols": "In Sb Ga Sb In Sb Ga Sb In Sb Ga Sb In Sb Ga Sb In Sb Ga Sb W W W W W W W W W W W W W W W W W W W W W W W W", "substrate_atoms": 20, "positions_from_the_learned_potential_A": [[4.44, 5.94, 7.98], [2.22, 4.46, 7.23], [2.23, 3.25, 9.61], [0.0, 1.75, 9.67], [0.0, 0.0, 11.89], [2.22, 4.68, 11.89], [2.22, 3.19, 14.11], [0.0, 1.71, 14.11], [0.0, 0.0, 16.34], [2.22, 4.68, 16.34], [2.22, 3.19, 18.56], [0.0, 1.71, 18.56], [0.0, 0.0, 20.78], [2.22, 4.68, 20.78], [2.22, 3.18, 22.98], [4.44, 1.72, 23.0], [4.44, 6.36, 25.17], [2.22, 4.67, 25.21], [2.22, 3.68, 27.65], [4.44, 1.63, 27.52], [2.21, 0.24, 40.77], [2.22, 5.03, 38.62], [2.22, 0.24, 36.4], [2.22, 5.03, 34.17], [2.22, 0.25, 31.96], [2.22, 5.04, 29.81], [4.44, 1.83, 40.77], [4.44, 0.24, 38.62], [4.44, 1.84, 36.4], [4.44, 0.24, 34.17], [4.44, 1.84, 31.91], [4.44, 0.19, 29.8], [2.21, 3.43, 40.77], [2.22, 1.83, 38.62], [2.22, 3.43, 36.4], [2.22, 1.83, 34.16], [2.22, 3.42, 31.92], [2.22, 1.79, 29.64], [4.44, 5.03, 40.77], [4.44, 3.43, 38.62], [4.44, 5.03, 36.4], [4.44, 3.43, 34.16], [4.44, 5.01, 31.97], [4.44, 3.48, 29.7]], "relaxed_positions_A": [[4.44, 5.94, 7.98], [2.22, 4.46, 7.23], [2.23, 3.25, 9.61], [0.0, 1.75, 9.67], [0.0, 0.0, 11.89], [2.22, 4.68, 11.89], [2.22, 3.19, 14.11], [0.0, 1.71, 14.11], [0.0, 0.0, 16.34], [2.22, 4.68, 16.34], [2.22, 3.19, 18.56], [0.0, 1.71, 18.56], [0.0, 0.0, 20.78], [2.22, 4.68, 20.78], [2.22, 3.2, 23.0], [4.44, 1.72, 23.01], [4.44, 6.35, 25.2], [2.22, 4.65, 25.25], [2.22, 3.65, 27.69], [4.44, 1.67, 27.54], [2.22, 0.23, 40.78], [2.22, 5.02, 38.63], [2.22, 0.23, 36.41], [2.22, 5.01, 34.18], [2.22, 0.24, 31.96], [2.22, 5.04, 29.81], [4.44, 1.83, 40.78], [4.44, 0.23, 38.63], [4.44, 1.83, 36.41], [4.44, 0.24, 34.18], [4.44, 1.83, 31.93], [4.44, 0.17, 29.8], [2.22, 3.42, 40.78], [2.22, 1.83, 38.63], [2.22, 3.42, 36.41], [2.22, 1.82, 34.17], [2.22, 3.41, 31.93], [2.22, 1.77, 29.7], [4.44, 5.02, 40.78], [4.44, 3.42, 38.63], [4.44, 5.02, 36.41], [4.44, 3.43, 34.17], [4.44, 5.01, 31.98], [4.44, 3.49, 29.71]], "largest_force_eV_per_A": 0.038}, "notes_on_the_results": {"known_limit": "Against measurements of liquid metals on crystals with a gap, this method's works of separation did worse than predicting no change. They are those of ideal, clean faces, and can be many times the measured ones, above all on diamond, SiC and nitrides. ", "warnings": ["r²SCAN inverts InGaSb₂'s bands, at least with spin–orbit coupling, so its shifts are those of its p and s levels at Γ, which were told apart once beforehand. Its edges are less sure for that.", "The Fermi level has reached r²SCAN's own conduction band, whose carriers hold it back, so the barriers are less sure. The edges are read just behind the relaxed atoms.", "A negative barrier's size isn't reliable, since the edges were corrected after the charge had settled, and the k-mesh misses the band's extremum. It means that there is little or no barrier, and that the other is about the gap."]}, "run_times": ["structure search with the learned potential PET-MAD and D3 (44 atoms): 120 s on 16 vCPUs (AMD EPYC).", "r²SCAN+rVV10 potentials and edges of a bulk crystal in our DFT code (4 atoms): 4 s on 16 vCPUs (AMD EPYC).", "HSE06 band edges of a bulk crystal in our DFT code (4 atoms): 6 s on 16 vCPUs (AMD EPYC).", "r²SCAN+rVV10 relaxation of a slab in our DFT code, 5 runs (20 to 44 atoms): 38 to 146 s each on 16 vCPUs (AMD EPYC, Intel Xeon).", "r²SCAN+rVV10 single point of a slab in our DFT code, 5 runs (20 to 44 atoms): 12 to 132 s each on 16 vCPUs (AMD EPYC)."]}